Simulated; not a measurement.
{"material": "Fddd InOF(101) on P2₁/c As₂Se₃(010)", "family": "junctions of semiconductors and insulators", "design": {"substrate": "As2Se3", "film": "InOF", "fit": 1}, "method": "One abrupt interface between two stoichiometric slabs in vacuum, at 0 K, with the film strained to the substrate. Indices are on the axes of each space group's standard setting. Each crystal was relaxed beforehand in r²SCAN+rVV10 in VASP. The learned potential PET-MAD ranked its faces and endings, and with D3 chose the arrangement, and but for magnetic metals and some other magnets set the film's thinning and inner displacements and each slab's far face, which DFT holds as they are. r²SCAN+rVV10 in our DFT code (PAW, 480 eV, dipole correction) relaxed up to 6 Å on each side of the interface, and the same atoms of each slab alone, for up to three pairs of endings. The values are those of the pair with the highest work of separation less the cost of its two cuts, which is the potential's less what the bare slabs gain in DFT. Band edges are those of the unstrained bulk crystals in HSE06, plus any spin–orbit shift from r²SCAN in VASP, lined up by the atoms' potentials in each slab's middle, and followed to the interface along any field there.", "check_against_measurements": {"summary": "The valence offsets were compared with published measurements on 103 pairs, whatever face was measured, and the conduction offsets on 40, many of them derived from measured gaps. They were 0.91 and 0.93 eV off (root mean square). Half of the valence offsets were within 0.38 eV, but 19 missed by over 1 eV, and the worst by 3.9 eV. Sorted afterwards, those with a face that is said to be made neutral by a partly filled plane, or with a warning of a field, did no better than predicting no change, and those with a gap of over 6 eV were about 1.2 eV off. The work and the dipole are unchecked. About a fifth of the library was added after this comparison: most of its magnets, ordered alloys and semimetals, every crystal of over 24 atoms, and those with Pr, Nd or a noble gas.", "properties": {"valence offset": {"bar": "missed, with a mean error in a change of 0.92 eV, against a bar of 0.35 and 1.76 for predicting no change", "least_change_taken_as_resolved": "0.95 eV"}, "conduction offset": {"bar": "missed, with a mean error in a change of 0.70 eV, against a bar of 0.35 and 1.42 for predicting no change", "least_change_taken_as_resolved": "0.95 eV"}}}, "known_limit": "Our DFT code often warns that a k-mesh, which is shifted off Γ, lacks the crystal's symmetry. For 107 bulk crystals with that warning, the HSE06 gaps were within 0.1 eV of VASP's. Its effect on the slabs is untested.", "warnings": ["Nothing tests how far the two crystals would react in time, or whether this interface could be grown. Other faces, endings or oxygen contents can give very different values."], "caution": "Some of these results are doubtful; see the notes after them.", "substrate": {"formula": "As2Se3", "space_group": "P2_1/c", "lattice_lengths_A": [4.306, 9.982, 12.828], "face": "(010)", "cells_in_the_ending": 1, "outer_planes_before_relaxing": "Se₂, As₂Se at 1.0 Å, As₂Se at 2.2 Å, Se₂ at 3.0 Å", "on_the_relaxed_bare_face": "each element's outermost atom lies at a depth of 0.0 Å for Se and 0.8 Å for As", "hse06_gap_eV": 1.96, "r2scan_rvv10_gap_without_spin_orbit_coupling_eV": 1.47, "spin_orbit_coupling_included": true, "bare_ionisation_energy_eV": 5.66, "bare_electron_affinity_eV": 3.69}, "film": {"formula": "InOF", "space_group": "Fddd", "lattice_lengths_A": [7.045, 8.39, 10.218], "face": "(101)", "cells_in_the_ending": 1, "outer_planes_before_relaxing": "F, O₂ at 0.7 Å, In₄F₂ at 1.5 Å, O₂ at 2.2 Å (the cut goes through a plane of F₂, and leaves it partly filled, with F)", "on_the_relaxed_bare_face": "each element's outermost atom lies at a depth of 0.0 Å for F, 0.6 Å for O and 1.2 Å for In", "note": "The lattice lengths are the unstrained crystal's, and the bare levels the strained film's.", "hse06_gap_eV": 3.14, "r2scan_rvv10_gap_without_spin_orbit_coupling_eV": 2.12, "spin_orbit_coupling_included": true, "bare_ionisation_energy_eV": 8.47, "bare_electron_affinity_eV": 5.33}, "fit": "2 cells of InOF(101) on 2 of As₂Se₃(010), with [010] along [100], in 104.4 Å² and 268 atoms; the film is strained by +2.7% and −2.4% in the plane and −0.1% along its normal", "values": {"valence_offset_eV": -1.99, "conduction_offset_eV": -0.81, "work_of_separation_J_per_m2": 0.41, "shortest_distance_across_A": 2.82, "interface_dipole_eV": 0.82, "alignment": "staggered (type II), with the lower conduction edge in InOF and the higher valence edge in As₂Se₃"}, "standard_errors": {}, "definitions": {"valence_offset_eV": "The film's valence edge less the substrate's.", "conduction_offset_eV": "The film's conduction edge less the substrate's.", "work_of_separation_J_per_m2": "The energy to part the interface into two relaxed slabs, with the film still strained.", "shortest_distance_across_A": "The shortest distance between an atom of the substrate and one of the film.", "interface_dipole_eV": "How far joining raises the film's levels against the substrate's, from where a common vacuum level puts them."}, "search": ["the learned potential PET-MAD, with D3's dispersion, relaxed 32 placings, and has a work of separation of 0.44 J/m² for this one", "As₂Se₃ ends, before relaxing and in one cell of its face, in Se₂, As₂Se at 1.0 Å, As₂Se at 2.2 Å, Se₂ at 3.0 Å", "InOF ends, before relaxing and in one cell of its face, in F, O₂ at 0.7 Å, In₄F₂ at 1.5 Å, O₂ at 2.2 Å (the cut goes through a plane of F₂, and leaves it partly filled, with F)"], "other_endings": [], "bonding": "shortest distance across 2.82 Å (O–Se, the film's atom first); contacts within 1.17 times their covalent radii and 0.7 Å of both atoms' shortest: In–Se 1.9 per nm² at 2.98–3.06 Å", "structure": {"cell_A": [[8.613, 0.0, 0.0], [-0.109, 12.122, 0.0], [0.0, 0.0, 60.48]], "symbols": "Se Se As As Se Se As As Se Se Se Se As As Se Se As As Se Se Se Se As As Se Se As As Se Se Se Se As As Se Se As As Se Se Se Se As As Se Se As As Se Se Se Se As As Se Se As As Se Se Se Se As As Se Se As As Se Se Se Se As As Se Se As As Se Se Se Se As As Se Se As As Se Se Se Se As As Se Se As As Se Se F O O In In In In F F O O F F O O In In In In F F O O F F O O In In In In F F O O F F O O In In In In F F O O F F O O In In In In F F O O F F O O In In In In F F O O F F O O In In In In F F O O F F O O In In In In F F O O F F O O In In In In F F O O F F O O In In In In F F O O F F O O In In In In F F O O F F O O In In In In F F O O F F O O In In In In F F O O F F O O In In In In F F O O F", "substrate_atoms": 100, "positions_from_the_learned_potential_A": [[2.31, 10.37, 7.89], [2.38, 4.96, 8.04], [3.85, 12.05, 8.74], [3.94, 3.3, 8.88], [0.33, 7.64, 8.94], [2.53, 1.57, 9.88], [1.75, 9.35, 9.97], [1.75, 6.02, 10.09], [0.17, 11.0, 10.79], [0.22, 4.33, 10.97], [4.12, 7.92, 12.87], [4.18, 1.18, 13.16], [2.62, 6.2, 13.72], [2.61, 2.86, 13.94], [1.81, 10.65, 13.98], [4.01, 4.59, 14.94], [0.4, 8.92, 14.99], [0.52, 0.13, 15.21], [1.97, 7.25, 15.77], [2.02, 1.86, 16.06], [2.17, 10.26, 17.86], [2.23, 4.88, 18.15], [3.68, 11.99, 18.71], [3.8, 3.2, 18.93], [0.18, 7.53, 18.97], [2.39, 1.47, 19.93], [1.59, 9.26, 19.98], [1.58, 5.93, 20.2], [0.02, 10.94, 20.76], [0.07, 4.2, 21.05], [4.12, 7.92, 22.85], [4.18, 1.18, 23.14], [2.62, 6.2, 23.7], [2.61, 2.86, 23.92], [1.81, 10.65, 23.96], [4.01, 4.59, 24.93], [0.4, 8.92, 24.97], [0.52, 0.13, 25.19], [1.97, 7.25, 25.75], [2.02, 1.86, 26.04], [2.28, 10.31, 27.95], [2.32, 4.97, 28.07], [3.82, 12.04, 28.69], [3.92, 3.3, 28.8], [0.34, 7.65, 29.13], [2.55, 1.55, 29.86], [1.77, 9.34, 30.1], [1.86, 5.99, 30.2], [0.24, 11.05, 30.92], [0.39, 4.25, 31.03], [6.62, 10.37, 7.89], [6.69, 4.96, 8.04], [8.16, 12.05, 8.74], [8.25, 3.3, 8.88], [4.64, 7.64, 8.94], [6.84, 1.57, 9.88], [6.05, 9.35, 9.97], [6.05, 6.02, 10.09], [4.48, 11.0, 10.79], [4.52, 4.33, 10.97], [8.43, 7.92, 12.87], [8.48, 1.18, 13.16], [6.92, 6.2, 13.72], [6.91, 2.86, 13.94], [6.11, 10.65, 13.98], [8.32, 4.59, 14.94], [4.71, 8.92, 14.99], [4.82, 0.13, 15.21], [6.28, 7.25, 15.77], [6.33, 1.86, 16.06], [6.48, 10.26, 17.86], [6.53, 4.88, 18.15], [7.99, 11.99, 18.71], [8.1, 3.2, 18.93], [4.49, 7.53, 18.97], [6.7, 1.47, 19.93], [5.9, 9.26, 19.98], [5.89, 5.93, 20.2], [4.33, 10.94, 20.76], [4.38, 4.2, 21.05], [8.43, 7.92, 22.85], [8.48, 1.18, 23.14], [6.92, 6.2, 23.7], [6.91, 2.86, 23.92], [6.11, 10.65, 23.96], [8.32, 4.59, 24.93], [4.71, 8.92, 24.97], [4.82, 0.13, 25.19], [6.28, 7.25, 25.75], [6.33, 1.86, 26.04], [6.7, 10.36, 27.99], [6.7, 4.95, 28.15], [8.18, 12.1, 28.85], [8.27, 3.3, 28.94], [4.72, 7.65, 29.05], [6.82, 1.57, 29.92], [6.08, 9.36, 30.12], [6.08, 6.01, 30.27], [4.54, 11.11, 30.77], [4.41, 4.33, 30.89], [5.14, 4.96, 52.59], [8.25, 5.08, 52.02], [6.01, 8.17, 51.98], [1.3, 6.06, 51.21], [4.39, 9.35, 51.35], [6.44, 6.2, 51.39], [7.68, 9.3, 51.13], [2.7, 4.49, 51.58], [2.68, 7.62, 51.64], [6.13, 4.36, 50.34], [8.27, 7.37, 50.53], [0.76, 3.75, 49.78], [4.86, 6.66, 49.89], [3.86, 9.24, 49.25], [1.81, 6.19, 49.16], [5.66, 4.3, 48.33], [0.06, 7.33, 48.39], [2.24, 4.27, 48.32], [3.52, 7.32, 48.39], [7.15, 8.83, 48.38], [7.15, 5.87, 48.29], [1.78, 8.4, 47.56], [3.94, 5.39, 47.56], [4.99, 7.87, 46.91], [0.73, 4.84, 46.92], [8.23, 7.31, 46.27], [6.1, 4.27, 46.26], [1.33, 8.4, 45.46], [4.38, 5.4, 45.47], [6.5, 8.42, 45.46], [7.83, 5.38, 45.48], [2.85, 6.9, 45.46], [2.88, 3.87, 45.46], [6.11, 6.49, 44.67], [8.22, 9.52, 44.67], [0.7, 5.92, 44.01], [4.99, 8.95, 44.02], [3.94, 5.36, 43.37], [1.76, 8.38, 43.36], [5.65, 6.45, 42.57], [0.04, 9.51, 42.57], [2.21, 6.47, 42.57], [3.48, 9.49, 42.58], [7.17, 4.95, 42.56], [7.15, 7.98, 42.56], [1.82, 4.53, 41.77], [3.93, 7.57, 41.78], [5.03, 3.96, 41.12], [0.71, 7.0, 41.12], [8.21, 9.47, 40.47], [6.08, 6.43, 40.46], [1.37, 4.5, 39.67], [4.36, 7.56, 39.68], [6.53, 4.51, 39.67], [7.81, 7.53, 39.68], [2.83, 9.05, 39.66], [2.87, 6.02, 39.67], [6.09, 8.64, 38.87], [8.25, 5.62, 38.88], [0.69, 8.07, 38.22], [5.03, 5.04, 38.22], [3.93, 7.51, 37.58], [1.82, 4.52, 37.56], [5.61, 8.61, 36.79], [0.1, 5.65, 36.77], [2.22, 8.64, 36.89], [3.54, 5.59, 36.76], [7.15, 7.12, 36.72], [7.25, 4.09, 36.72], [1.85, 6.75, 35.97], [3.94, 3.66, 35.86], [4.83, 6.21, 35.21], [0.84, 9.12, 35.25], [8.27, 5.63, 34.65], [5.91, 8.58, 34.71], [1.25, 7.09, 33.97], [4.57, 3.39, 33.81], [6.47, 6.69, 33.83], [7.82, 3.67, 34.03], [2.28, 5.58, 33.09], [2.86, 8.52, 33.44], [6.1, 4.68, 33.22], [8.19, 7.96, 33.12], [5.38, 7.4, 32.19], [5.08, 11.02, 52.59], [8.2, 11.14, 52.02], [6.07, 2.11, 51.98], [1.25, 12.12, 51.21], [4.44, 3.29, 51.35], [6.49, 0.14, 51.39], [7.73, 3.24, 51.13], [2.65, 10.56, 51.58], [2.74, 1.56, 51.64], [6.08, 10.42, 50.34], [8.33, 1.3, 50.53], [0.7, 9.81, 49.78], [4.91, 0.6, 49.89], [3.92, 3.18, 49.25], [1.87, 0.13, 49.16], [5.6, 10.36, 48.33], [0.12, 1.27, 48.39], [2.18, 10.34, 48.32], [3.57, 1.26, 48.39], [7.2, 2.77, 48.38], [7.09, 11.93, 48.29], [1.84, 2.34, 47.56], [3.88, 11.45, 47.56], [5.05, 1.81, 46.91], [0.67, 10.9, 46.92], [8.28, 1.25, 46.27], [6.05, 10.34, 46.26], [1.39, 2.34, 45.46], [4.32, 11.46, 45.47], [6.55, 2.36, 45.46], [7.77, 11.44, 45.48], [2.9, 0.84, 45.46], [2.83, 9.93, 45.46], [6.16, 0.43, 44.67], [8.27, 3.46, 44.67], [0.65, 11.98, 44.01], [5.05, 2.89, 44.02], [3.88, 11.42, 43.37], [1.81, 2.32, 43.36], [5.71, 0.39, 42.57], [0.09, 3.45, 42.57], [2.26, 0.4, 42.57], [3.54, 3.43, 42.58], [7.12, 11.01, 42.56], [7.21, 1.92, 42.56], [1.76, 10.6, 41.77], [3.98, 1.51, 41.78], [4.97, 10.02, 41.12], [0.76, 0.94, 41.12], [8.26, 3.41, 40.47], [6.14, 0.37, 40.46], [1.31, 10.56, 39.67], [4.41, 1.5, 39.68], [6.48, 10.57, 39.67], [7.86, 1.47, 39.68], [2.88, 2.99, 39.66], [2.81, 12.09, 39.67], [6.14, 2.58, 38.87], [8.2, 11.68, 38.88], [0.74, 2.01, 38.22], [4.97, 11.11, 38.22], [3.99, 1.49, 37.58], [1.72, 10.58, 37.57], [5.7, 2.59, 36.83], [0.03, 11.71, 36.79], [2.27, 2.6, 36.85], [3.45, 11.69, 36.84], [7.12, 0.93, 36.83], [7.2, 10.09, 36.58], [1.88, 0.69, 35.97], [3.83, 9.77, 36.01], [4.85, 0.04, 35.15], [0.85, 3.12, 35.31], [8.26, 11.63, 34.63], [6.23, 2.44, 34.83], [1.35, 0.85, 33.93], [4.29, 9.97, 33.97], [6.61, 0.63, 33.8], [7.62, 9.7, 34.1], [2.62, 11.39, 33.52], [2.76, 2.37, 33.48], [6.02, 10.82, 33.15], [8.32, 1.82, 33.12], [5.19, 1.69, 32.59]], "relaxed_positions_A": [[2.31, 10.37, 7.89], [2.38, 4.96, 8.04], [3.85, 12.05, 8.74], [3.94, 3.3, 8.88], [0.33, 7.64, 8.94], [2.53, 1.57, 9.88], [1.75, 9.35, 9.97], [1.75, 6.02, 10.09], [0.17, 11.0, 10.79], [0.22, 4.33, 10.97], [4.12, 7.92, 12.87], [4.18, 1.18, 13.16], [2.62, 6.2, 13.72], [2.61, 2.86, 13.94], [1.81, 10.65, 13.98], [4.01, 4.59, 14.94], [0.4, 8.92, 14.99], [0.52, 0.13, 15.21], [1.97, 7.25, 15.77], [2.02, 1.86, 16.06], [2.17, 10.26, 17.86], [2.23, 4.88, 18.15], [3.68, 11.99, 18.71], [3.8, 3.2, 18.93], [0.18, 7.53, 18.97], [2.39, 1.47, 19.93], [1.59, 9.26, 19.98], [1.58, 5.93, 20.2], [0.02, 10.94, 20.76], [0.07, 4.2, 21.05], [4.12, 7.92, 22.85], [4.18, 1.18, 23.14], [2.62, 6.2, 23.7], [2.61, 2.86, 23.92], [1.81, 10.65, 23.96], [4.01, 4.59, 24.93], [0.4, 8.92, 24.97], [0.52, 0.13, 25.19], [1.97, 7.25, 25.75], [2.02, 1.86, 26.04], [2.22, 10.25, 27.98], [2.26, 4.95, 28.1], [3.75, 11.99, 28.7], [3.83, 3.23, 28.78], [0.3, 7.6, 29.13], [2.52, 1.52, 29.91], [1.75, 9.28, 30.13], [1.81, 5.97, 30.22], [0.25, 11.02, 31.0], [0.43, 4.17, 31.1], [6.62, 10.37, 7.89], [6.69, 4.96, 8.04], [8.16, 12.05, 8.74], [8.25, 3.3, 8.88], [4.64, 7.64, 8.94], [6.84, 1.57, 9.88], [6.05, 9.35, 9.97], [6.05, 6.02, 10.09], [4.48, 11.0, 10.79], [4.52, 4.33, 10.97], [8.43, 7.92, 12.87], [8.48, 1.18, 13.16], [6.92, 6.2, 13.72], [6.91, 2.86, 13.94], [6.11, 10.65, 13.98], [8.32, 4.59, 14.94], [4.71, 8.92, 14.99], [4.82, 0.13, 15.21], [6.28, 7.25, 15.77], [6.33, 1.86, 16.06], [6.48, 10.26, 17.86], [6.53, 4.88, 18.15], [7.99, 11.99, 18.71], [8.1, 3.2, 18.93], [4.49, 7.53, 18.97], [6.7, 1.47, 19.93], [5.9, 9.26, 19.98], [5.89, 5.93, 20.2], [4.33, 10.94, 20.76], [4.38, 4.2, 21.05], [8.43, 7.92, 22.85], [8.48, 1.18, 23.14], [6.92, 6.2, 23.7], [6.91, 2.86, 23.92], [6.11, 10.65, 23.96], [8.32, 4.59, 24.93], [4.71, 8.92, 24.97], [4.82, 0.13, 25.19], [6.28, 7.25, 25.75], [6.33, 1.86, 26.04], [6.72, 10.32, 28.01], [6.72, 4.93, 28.21], [8.14, 12.06, 28.91], [8.23, 3.23, 29.01], [4.68, 7.62, 29.03], [6.78, 1.54, 29.99], [6.03, 9.34, 30.11], [5.99, 5.95, 30.24], [4.51, 11.1, 30.79], [4.38, 4.26, 30.87], [5.15, 4.96, 52.52], [8.27, 5.08, 51.95], [6.03, 8.17, 51.91], [1.32, 6.06, 51.14], [4.41, 9.35, 51.28], [6.46, 6.21, 51.32], [7.7, 9.3, 51.06], [2.72, 4.5, 51.51], [2.7, 7.63, 51.57], [6.15, 4.36, 50.27], [8.29, 7.37, 50.46], [0.77, 3.75, 49.71], [4.87, 6.66, 49.82], [3.88, 9.25, 49.18], [1.83, 6.19, 49.09], [5.67, 4.3, 48.26], [0.08, 7.33, 48.32], [2.25, 4.28, 48.25], [3.53, 7.32, 48.32], [7.16, 8.83, 48.31], [7.16, 5.87, 48.22], [1.8, 8.4, 47.49], [3.95, 5.39, 47.48], [5.01, 7.87, 46.84], [0.74, 4.84, 46.84], [8.24, 7.31, 46.2], [6.12, 4.28, 46.19], [1.35, 8.41, 45.39], [4.4, 5.41, 45.4], [6.51, 8.42, 45.39], [7.84, 5.38, 45.41], [2.87, 6.9, 45.39], [2.9, 3.87, 45.39], [6.12, 6.49, 44.6], [8.23, 9.52, 44.6], [0.72, 5.92, 43.94], [5.01, 8.95, 43.95], [3.95, 5.36, 43.3], [1.77, 8.38, 43.29], [5.67, 6.45, 42.5], [0.05, 9.51, 42.5], [2.22, 6.47, 42.5], [3.5, 9.49, 42.51], [7.19, 4.95, 42.49], [7.17, 7.98, 42.49], [1.83, 4.54, 41.7], [3.95, 7.57, 41.71], [5.04, 3.97, 41.05], [0.72, 7.0, 41.05], [8.22, 9.47, 40.4], [6.1, 6.43, 40.39], [1.38, 4.5, 39.6], [4.38, 7.56, 39.61], [6.55, 4.51, 39.6], [7.82, 7.54, 39.61], [2.85, 9.06, 39.59], [2.88, 6.03, 39.59], [6.1, 8.64, 38.8], [8.27, 5.62, 38.81], [0.7, 8.07, 38.15], [5.05, 5.05, 38.15], [3.94, 7.53, 37.52], [1.85, 4.51, 37.52], [5.65, 8.62, 36.74], [0.1, 5.6, 36.7], [2.23, 8.64, 36.76], [3.55, 5.6, 36.68], [7.12, 7.03, 36.79], [7.22, 4.09, 36.78], [1.83, 6.73, 35.92], [3.95, 3.68, 35.8], [4.79, 6.31, 35.14], [0.74, 9.07, 35.23], [8.24, 5.62, 34.6], [6.11, 8.58, 34.74], [1.23, 6.96, 33.9], [4.54, 3.44, 33.73], [6.46, 6.72, 33.76], [7.84, 3.67, 33.87], [2.43, 5.42, 33.3], [2.68, 8.46, 33.42], [6.06, 4.76, 33.15], [8.2, 7.87, 32.98], [5.14, 7.94, 32.47], [5.1, 11.02, 52.52], [8.21, 11.14, 51.95], [6.09, 2.11, 51.91], [1.26, 12.12, 51.14], [4.46, 3.29, 51.28], [6.51, 0.14, 51.32], [7.75, 3.24, 51.06], [2.66, 10.56, 51.51], [2.76, 1.56, 51.57], [6.09, 10.42, 50.27], [8.34, 1.31, 50.46], [0.72, 9.81, 49.71], [4.93, 0.6, 49.82], [3.93, 3.18, 49.18], [1.88, 0.13, 49.09], [5.62, 10.36, 48.26], [0.13, 1.27, 48.32], [2.2, 10.34, 48.25], [3.59, 1.26, 48.32], [7.22, 2.77, 48.31], [7.11, 11.93, 48.22], [1.86, 2.34, 47.49], [3.9, 11.45, 47.48], [5.06, 1.81, 46.84], [0.69, 10.91, 46.84], [8.3, 1.25, 46.2], [6.06, 10.34, 46.19], [1.4, 2.34, 45.39], [4.34, 11.47, 45.4], [6.57, 2.36, 45.39], [7.79, 11.44, 45.41], [2.92, 0.84, 45.39], [2.85, 9.93, 45.39], [6.18, 0.43, 44.6], [8.29, 3.46, 44.6], [0.67, 11.98, 43.94], [5.07, 2.89, 43.95], [3.9, 11.42, 43.3], [1.83, 2.32, 43.29], [5.73, 0.39, 42.5], [0.11, 3.45, 42.5], [2.28, 0.41, 42.5], [3.55, 3.43, 42.51], [7.14, 11.01, 42.49], [7.23, 1.92, 42.49], [1.78, 10.6, 41.7], [4.0, 1.51, 41.71], [4.99, 10.03, 41.05], [0.78, 0.94, 41.05], [8.28, 3.41, 40.4], [6.15, 0.37, 40.39], [1.33, 10.56, 39.6], [4.43, 1.5, 39.61], [6.49, 10.58, 39.6], [7.88, 1.47, 39.61], [2.9, 2.99, 39.59], [2.83, 12.09, 39.59], [6.16, 2.58, 38.8], [8.21, 11.68, 38.81], [0.76, 2.01, 38.15], [4.99, 11.11, 38.15], [3.98, 1.48, 37.52], [1.77, 10.57, 37.5], [5.71, 2.56, 36.73], [0.05, 11.69, 36.7], [2.27, 2.6, 36.72], [3.49, 11.68, 36.69], [7.2, 0.97, 36.76], [7.2, 10.14, 36.72], [1.88, 0.69, 35.88], [3.88, 9.75, 35.85], [4.96, 0.23, 35.23], [0.79, 3.23, 35.32], [8.28, 11.58, 34.57], [6.25, 2.53, 34.74], [1.39, 0.73, 33.8], [4.39, 9.64, 33.76], [6.59, 0.64, 33.79], [7.71, 9.69, 33.87], [2.7, 11.31, 33.53], [2.74, 2.35, 33.52], [6.01, 10.81, 33.15], [8.34, 1.77, 33.1], [5.14, 1.68, 32.6]], "largest_force_eV_per_A": 0.078}, "notes_on_the_results": {"warnings": ["The slab of InOF carries a field, by which its levels are put 0.14 eV higher at the interface than in its middle. The values are less sure for that.", "InOF's bare levels, and so the dipole, are those of its partly filled plane, and may be far from a real surface's. So may the line-up, where the crystals hardly bond."]}, "run_times": ["structure search with the learned potential PET-MAD and D3 (268 atoms): 1,097 s on 16 vCPUs (AMD EPYC).", "r²SCAN+rVV10 potentials and edges of a bulk crystal in our DFT code, 2 runs (12 to 20 atoms): 7 to 18 s each on 16 vCPUs (AMD EPYC).", "HSE06 band edges of a bulk crystal in our DFT code, 2 runs (12 to 20 atoms): 10 to 35 s each on 16 vCPUs (AMD EPYC).", "r²SCAN+rVV10 relaxation of a slab in our DFT code, 3 runs (100 to 268 atoms): 160 to 2,021 s each on 16 vCPUs (AMD EPYC, Intel Xeon).", "r²SCAN+rVV10 single point of a slab in our DFT code (268 atoms): 480 s on 60 vCPUs (Intel Xeon).", "r²SCAN+rVV10 single point of a slab in our DFT code, 2 runs (100 to 168 atoms): 109 to 202 s each on 16 vCPUs (AMD EPYC, Intel Xeon)."]}